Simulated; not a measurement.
{"series": "Adsorption of the compounds M(NMe2)4 on a free monolayer of WS₂", "what_changes": "the central atom M", "about": "These values are gathered from the members' own records, and the series may have further members that aren't given here. A pair of members is compared in the methods that have both. The methods disagree on it if two put it in opposite orders, each by more than any stated margin, and it's otherwise too close to tell if one is within that margin. Signs are counted likewise. A percentage is null where the mean size is within the margin. Agreement between methods doesn't show that they're right.", "quantities": [{"quantity": "adsorption energy, in eV", "methods_and_checks": ["Plane-wave PAW DFT, with one adsorbate in a periodic slab's cell. A learned potential proposed the poses, r²SCAN+rVV10 relaxed the best, and the other functionals took its lowest structure, which they relaxed again on metals and left as it was elsewhere, so another form may be lower in them. Each value is for the lowest structure found in which the adsorbate stays whole, counted from the clean slab and the free adsorbate, and is negative for binding. A member that reacted in every start, or in effect in its lowest structure, is missing. Reactions weren't searched for and no barrier was calculated, so a member with no remark on a lower product may be only metastable too. Members can also differ in their cell, as each one's coverage shows, and unlike surfaces in their slab's thickness and in how fully they're ended."], "members": [{"member": "Ti(NMe2)4", "note": "0.7 per nm²; no bond to the surface; its class is unchecked against measurements", "r²SCAN+rVV10": -0.68, "rev-vdW-DF2": -0.65, "RPBE-D3": -0.8, "HSE06-D3": -1.03, "ωB97M-V": -0.81}, {"member": "Zr(NMe2)4", "note": "0.7 per nm²; Zr partly bonded to the surface's S at 3.42 Å; its class is unchecked against measurements", "r²SCAN+rVV10": -0.8, "rev-vdW-DF2": -0.73, "RPBE-D3": -0.86, "HSE06-D3": -1.23, "ωB97M-V": -0.94}, {"member": "Sn(NMe2)4", "note": "0.7 per nm²; no bond to the surface; its class is unchecked against measurements", "r²SCAN+rVV10": -0.73, "rev-vdW-DF2": -0.7, "RPBE-D3": -0.84, "HSE06-D3": -1.1, "ωB97M-V": -0.92}, {"member": "Hf(NMe2)4", "note": "0.7 per nm²; no bond to the surface; its class is unchecked against measurements", "r²SCAN+rVV10": -0.72, "rev-vdW-DF2": -0.67, "RPBE-D3": -0.86, "HSE06-D3": -1.11, "ωB97M-V": -0.87}], "agreement": {"margin": 0.05, "all methods": {"on_each_member's_sign": {"agree": 4, "disagree": 0}, "on_each_pair's_order": {"agree": 1, "disagree": 0, "too_close_to_tell": 5}}, "rev-vdW-DF2 against r²SCAN+rVV10": {"on_each_member's_sign": {"agree": 4, "disagree": 0}, "on_each_pair's_order": {"agree": 2, "disagree": 0, "too_close_to_tell": 4}, "mean_difference": 0.045, "mean_absolute_difference_as_percent_of_the_mean_size": 6.1, "mean_absolute_difference_in_changes_between_members_as_percent_of_their_mean_size": 37.8}, "RPBE-D3 against r²SCAN+rVV10": {"on_each_member's_sign": {"agree": 4, "disagree": 0}, "on_each_pair's_order": {"agree": 1, "disagree": 0, "too_close_to_tell": 5}, "mean_difference": -0.107, "mean_absolute_difference_as_percent_of_the_mean_size": 14.7, "mean_absolute_difference_in_changes_between_members_as_percent_of_their_mean_size": 67.6}, "HSE06-D3 against r²SCAN+rVV10": {"on_each_member's_sign": {"agree": 4, "disagree": 0}, "on_each_pair's_order": {"agree": 3, "disagree": 0, "too_close_to_tell": 3}, "mean_difference": -0.385, "mean_absolute_difference_as_percent_of_the_mean_size": 52.6, "mean_absolute_difference_in_changes_between_members_as_percent_of_their_mean_size": 70.3}, "ωB97M-V against r²SCAN+rVV10": {"on_each_member's_sign": {"agree": 4, "disagree": 0}, "on_each_pair's_order": {"agree": 2, "disagree": 0, "too_close_to_tell": 4}, "mean_difference": -0.152, "mean_absolute_difference_as_percent_of_the_mean_size": 20.8, "mean_absolute_difference_in_changes_between_members_as_percent_of_their_mean_size": 51.4}}}]}